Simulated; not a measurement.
{"reaction": "ZnCl2 + SiF2 → Zn(SiClF2)Cl", "what": "Insertion in the gas: SiF2 inserts into the Zn–Cl bond.", "about": "One reaction of two uncharged molecules in the gas. The first is a precursor for atomic layer or chemical vapour deposition, a fragment of one or the product of its earlier exchanges, and the other a co-reactant, etchant, by-product or radical that it may meet. Such reactions run where doses overlap, and are only analogues of those on a surface. The reaction was listed by rule, so the same pair may react faster in another way, and its molecules may never have been made. Each is taken as a monomer, though some, such as BH3 and many of Al's, dimerise. Formulas show which atoms are joined, and no multiple bonds.", "method": {"program": "PySCF 2.15.1, in Gaussian basis sets with density fitting. Elements beyond Kr have scalar-relativistic core potentials, and lighter ones no relativity.", "search": "The learned potential OrbMol-v2 searched each molecule's shapes, conformers and spins. It sought the path from random guesses with the bonds half made, and by drawing the free molecules together, and followed each saddle down on both sides. Isomers of one complex are taken to interconvert freely.", "structures": "The lowest few forms of each molecule and the lowest path's saddles were relaxed in ωB97X-D3(BJ), in def2-TZVP with def2-SVP on C and H. So were that path's intermediates, and the reactants' complex and the deepest one where the potential binds them by over 34 kJ/mol, in one whole spin. That functional also gave the harmonic vibrations (by finite differences), the dipoles, the Mayer bond orders and the Hirshfeld charges, whose free atoms are spherical, spin-restricted Hartree–Fock ones.", "energies": "Single points on those structures in def2-TZVPD, with no counterpoise correction. ωB97M-V is the main method, and each molecule has the spin that is lowest in it. Open shells are unrestricted, and so is a singlet saddle, pair's complex or molecule with a partly filled d shell, where ωB97X-D3(BJ) finds that lower. Those states were tested for stability only in that functional, from which the others start. The d⁰ molecules of Cr, Ru and Os were tested too, unless a doubt says otherwise, but are taken as open shells only where all four functionals prefer that by 8 kJ/mol or more, since exact exchange favours it. Other singlet molecules are restricted and untested. r²SCAN has no exact exchange, and usually puts barriers too low. Spin–orbit coupling is left out, but for the levels of free O, OH and halogen atoms, which are from separate first-order PBE0 runs in our DFT code.", "CCSD(T)": "On restricted Hartree–Fock orbitals with a frozen core, in def2-TZVPP, plus MP2's change on going to def2-QZVPP. It isn't extrapolated to a complete basis. Transition metals' outer s and p shells, and the d shells of Ga to Br and In to I, are correlated in these valence bases with no counterpoise correction, which overbinds their saddles and complexes (by up to 26 kJ/mol, or 39%, in a few tests in MP2).", "thermal_terms": "Ideal gases at 1 bar, of rigid rotors with unscaled harmonic vibrations, each in one conformer. The entropy of modes under about 100 cm⁻¹ is damped by Grimme's formula. All the methods share these terms.", "rates": "Transition-state theory from the free reactants over each saddle, with Eckart's tunnelling. That is in series with their meeting, as hard spheres 5 Å across, and with the products' parting, by detailed balance with such a meeting (or for a single product, with its falling apart at kT/h). They're forward rates, in the limit of high pressure, with any complex in a steady state. An error of 10 kJ/mol changes one eightfold at 300 °C. The shared entropies' error can be tenfold too, and isn't in the spread."}, "known_errors": ["Against measurements on small molecules, ωB97M-V missed three of our five marks. Its reaction enthalpies are off by 7 kJ/mol on average (8%) in 27 cases with no transition metal, which passed, and by 20 (24%) in 14 with one, which missed. Its 16 rates of abstraction are off threefold on average, which passed. Its 12 other rates are off twentyfold, and their changes between like cases by 106%, which missed. The worst are its only two of transition metals: Ti(NMe2)4 with NH3 is ten million times too slow, for no known reason, and Fe(CO)4 with H2, which changes spin, 20,000 times too fast. Its 20 activation energies are off by 7 kJ/mol (42%), which missed. In that order CCSD(T), which lacks that Ti case, is off by 6%, 16%, elevenfold, eightfold and 21%. Four more cases have no calculated rate. Nearly all the rates are of silanes and germanes, and none is of Mo, W, Ru, Rh or Ir, nor of an exchange between centres, a silylation, an addition to an oxo or a transfer of O.", "In 47 random cases with a rate, most of them small, a separate search from other random starts gave one over ten times higher in 1 (2%), by 300,000 times, and over ten times lower in 2.", "DFT refines only the potential's lowest saddle for a stage, unless that fails. "], "molecules": {"ZnCl2": {"spin": "singlet", "reacting_bonds": ["Zn–Cl 2.08 Å, order 1.10"], "charges_e": ["Zn +0.56"], "dipole_D": 0.03, "symmetry_number": 2}, "SiF2": {"spin": "singlet", "dipole_D": 1.09, "symmetry_number": 2}, "Zn(SiClF2)Cl": {"spin": "singlet", "reacting_bonds": ["Zn–Si 2.33 Å, order 0.91", "Si–Cl 2.04 Å, order 1.20"], "charges_e": ["Zn +0.45", "Si +0.34"], "dipole_D": 0.21, "symmetry_number": 1}}, "the_parted_bond_in_the_product": "Zn–Cl 3.63 Å, order 0.04", "reaction_enthalpy_at_298_K_kJ_mol": {"ωB97M-V": -129.0, "PW6B95-D3(BJ)": -138.0, "PBE0-D3(BJ)": -151.8, "r²SCAN-D4": -159.9, "CCSD(T)": -132.0, "range": "30.9 kJ/mol, 22% of their mean size", "signs": "agree"}, "of_which_zero_point_kJ_mol": 7.5, "reaction_entropy_at_298_K_J_mol_K": -144.9, "ωB97M-V_reaction_free_energy_at_1_bar_kJ_mol": {"100 °C": -74.5, "200 °C": -59.6, "300 °C": -44.7, "400 °C": -29.9}, "paths": [{"whole_spin": "singlet", "tries": 64, "path": "The lowest found. A lower one may exist.", "stages": [{"no_barrier": "On the potential the free reactants can fall together into the product with no barrier. ωB97X-D3(BJ) single points at 25 places on that approach, from +0 to -167 kJ/mol over those molecules in their lowest spins, show none over 4 kJ/mol, though one between two of them wouldn't show, and that functional and basis tend to bind more than ωB97M-V does."}], "lowest_complexes_found": [{"what": "the reactants' complex", "enthalpy_over_the_free_reactants_at_298_K_kJ_mol": {"ωB97M-V": -37.6, "PW6B95-D3(BJ)": -39.8, "PBE0-D3(BJ)": -40.1, "r²SCAN-D4": -44.0, "range": "6.4 kJ/mol, 16% of their mean size", "signs": "agree"}, "entropy_at_298_K_J_mol_K": -128.3, "parting": ["Zn–Cl 2.18 Å, order 0.79"], "forming": ["Zn–Si 3.10 Å, order 0.06", "Si–Cl 2.57 Å, order 0.42"], "other_bonds_between_the_two": ["Zn–F 2.12 Å, order 0.23"], "charge_on_the_first_reactants_atoms_e": 0.1}]}], "rates": {"no_saddle": "The methods enter only by the reaction's free energy, so their agreement says nothing of the rate's error.", "°C": [100, 200, 300, 400], "log10_rate_constant_cm3_per_molecule_and_s": {"hard spheres": [-9.5, -9.4, -9.4, -9.4]}, "ωB97M-V_log10_chance_per_collision": [0.0, 0.0, 0.0, 0.0], "ωB97M-V_limited_at_300_°C_by": "the reactants' meeting, so this is only a ceiling, and the need to line up can make the real rate far lower"}, "doubts": ["A single product has to lose its energy in collisions, so at a reactor's low pressure the rate can be far lower, or the product may fall apart in another way."], "run_times": ["search over shapes, conformers and spins, with the learned potential OrbMol-v2, 3 runs (3 to 6 atoms): 10 to 26 s each on 4 vCPUs (AMD EPYC, Intel Xeon).", "ωB97X-D3(BJ) relaxations and vibrations, and single points in four functionals, in PySCF, 2 runs (3 atoms): 40 to 63 s each on 4 vCPUs (AMD EPYC, Intel Xeon).", "ωB97X-D3(BJ) relaxations and vibrations, and single points in four functionals, in PySCF (6 atoms): 173 s on 8 vCPUs (AMD EPYC).", "search for a reaction's path, with the learned potential OrbMol-v2 (6 atoms): 129 s on 16 vCPUs (AMD EPYC).", "ωB97X-D3(BJ) single points along a path, in PySCF (6 atoms): 113 s on 8 vCPUs (AMD EPYC).", "ωB97X-D3(BJ) relaxation of a complex, its vibrations, and single points in four functionals, in PySCF (6 atoms): 262 s on 8 vCPUs (AMD EPYC).", "CCSD(T) in a triple-zeta basis, and MP2 in that and a quadruple-zeta one, in PySCF, 2 runs (3 atoms): 43 to 117 s each on 4 vCPUs (AMD EPYC, Intel Xeon).", "CCSD(T) in a triple-zeta basis, and MP2 in that and a quadruple-zeta one, in PySCF (6 atoms): 543 s on 8 vCPUs (AMD EPYC)."]}